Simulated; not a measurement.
{"material": "Pnma NaMgF₃(001) on F-43m LuNiSb(110)", "family": "junctions of semiconductors and insulators", "design": {"substrate": "LuNiSb", "film": "NaMgF3", "fit": 1}, "method": "One abrupt interface between two stoichiometric slabs in vacuum, at 0 K, with the film strained to the substrate. Indices are on the axes of each space group's standard setting. Each crystal was relaxed beforehand in r²SCAN+rVV10 in VASP. The learned potential PET-MAD ranked its faces and endings, and with D3 chose the arrangement, and but for magnetic metals and some other magnets set the film's thinning and inner displacements and each slab's far face, which DFT holds as they are. r²SCAN+rVV10 in our DFT code (PAW, 480 eV, dipole correction) relaxed up to 6 Å on each side of the interface, and the same atoms of each slab alone, for up to three pairs of endings. The values are those of the pair with the highest work of separation less the cost of its two cuts, which is the potential's less what the bare slabs gain in DFT. Band edges are those of the unstrained bulk crystals in HSE06, plus any spin–orbit shift from r²SCAN in VASP, lined up by the atoms' potentials in each slab's middle, and followed to the interface along any field there.", "check_against_measurements": {"summary": "The valence offsets were compared with published measurements on 103 pairs, whatever face was measured, and the conduction offsets on 40, many of them derived from measured gaps. They were 0.91 and 0.93 eV off (root mean square). Half of the valence offsets were within 0.38 eV, but 19 missed by over 1 eV, and the worst by 3.9 eV. Sorted afterwards, those with a face that is said to be made neutral by a partly filled plane, or with a warning of a field, did no better than predicting no change, and those with a gap of over 6 eV were about 1.2 eV off. The work and the dipole are unchecked. About a fifth of the library was added after this comparison: most of its magnets, ordered alloys and semimetals, every crystal of over 24 atoms, and those with Pr, Nd or a noble gas.", "properties": {"valence offset": {"bar": "missed, with a mean error in a change of 0.92 eV, against a bar of 0.35 and 1.76 for predicting no change", "least_change_taken_as_resolved": "0.95 eV"}, "conduction offset": {"bar": "missed, with a mean error in a change of 0.70 eV, against a bar of 0.35 and 1.42 for predicting no change", "least_change_taken_as_resolved": "0.95 eV"}}}, "known_limit": "Where our DFT code holds a lanthanide's 4f shell in the core, it uses pslibrary's PAW files with an added f projector. That projector was set by agreement with VASP, so a repeat in VASP isn't wholly independent.", "warnings": ["The 4f electrons of Lu are held in the core, as for a trivalent atom, by pslibrary's PAW files with an added f projector that was set by agreement with VASP.", "Nothing tests how far the two crystals would react in time, or whether this interface could be grown. Other faces, endings or oxygen contents can give very different values."], "caution": "Some of these results are doubtful; see the notes after them.", "substrate": {"formula": "LuNiSb", "space_group": "F-43m", "lattice_lengths_A": [6.199, 6.199, 6.199], "face": "(110)", "cells_in_the_ending": 1, "outer_planes_before_relaxing": "LuNiSb, LuNiSb at 2.2 Å", "on_the_relaxed_bare_face": "each element's outermost atom lies at a depth of 0.0 Å for Sb, 0.1 Å for Lu and 0.3 Å for Ni", "hse06_gap_eV": 0.34, "r2scan_rvv10_gap_without_spin_orbit_coupling_eV": 0.32, "spin_orbit_coupling_included": true, "bare_ionisation_energy_eV": 3.82, "bare_electron_affinity_eV": 3.48}, "film": {"formula": "NaMgF3", "space_group": "Pnma", "lattice_lengths_A": [5.442, 7.553, 5.269], "face": "(001)", "cells_in_the_ending": 1, "outer_planes_before_relaxing": "F₂, F at 0.5 Å, Na₂Mg₂ at 1.0 Å, F at 1.6 Å", "on_the_relaxed_bare_face": "each element's outermost atom lies at a depth of 0.0 Å for F, 0.5 Å for Na and 0.9 Å for Mg", "note": "The lattice lengths are the unstrained crystal's, and the bare levels the strained film's.", "hse06_gap_eV": 9.61, "r2scan_rvv10_gap_without_spin_orbit_coupling_eV": 8.16, "spin_orbit_coupling_included": false, "bare_ionisation_energy_eV": 10.28, "bare_electron_affinity_eV": 0.67}, "fit": "2 cells of NaMgF₃(001) on 3 of LuNiSb(110), with [010] along [1-1-2], in 81.5 Å² and 239 atoms; the film is strained by +0.5% and −1.4% in the plane and +0.5% along its normal", "values": {"valence_offset_eV": -7.45, "conduction_offset_eV": 1.82, "work_of_separation_J_per_m2": 0.94, "shortest_distance_across_A": 2.15, "interface_dipole_eV": -0.98, "alignment": "straddling (type I), with the lower conduction edge in LuNiSb and the higher valence edge in LuNiSb"}, "standard_errors": {}, "definitions": {"valence_offset_eV": "The film's valence edge less the substrate's.", "conduction_offset_eV": "The film's conduction edge less the substrate's.", "work_of_separation_J_per_m2": "The energy to part the interface into two relaxed slabs, with the film still strained.", "shortest_distance_across_A": "The shortest distance between an atom of the substrate and one of the film.", "interface_dipole_eV": "How far joining raises the film's levels against the substrate's, from where a common vacuum level puts them."}, "search": ["the learned potential PET-MAD, with D3's dispersion, relaxed 32 placings, and has a work of separation of 0.97 J/m² for this one", "LuNiSb ends, before relaxing and in one cell of its face, in LuNiSb, LuNiSb at 2.2 Å", "NaMgF₃ ends, before relaxing and in one cell of its face, in F₂, F at 0.5 Å, Na₂Mg₂ at 1.0 Å, F at 1.6 Å"], "other_endings": [], "bonding": "shortest distance across 2.15 Å (F–Lu, the film's atom first); contacts within 1.17 times their covalent radii and 0.7 Å of both atoms' shortest: F–Lu 4.9 per nm² at 2.15–2.29 Å, Mg–Sb 1.2 per nm² at 3.21 Å, Na–Sb 3.7 per nm² at 3.25–3.42 Å, Na–Ni 1.2 per nm² at 3.37 Å", "structure": {"cell_A": [[4.383, 6.199, 0.0], [-8.766, 6.199, 0.0], [0.0, 0.0, 56.0]], "symbols": "Lu Ni Sb Lu Ni Sb Lu Ni Sb Lu Ni Sb Lu Ni Sb Lu Ni Sb Lu Ni Sb Lu Ni Sb Lu Ni Sb Lu Ni Sb Lu Ni Sb Lu Ni Sb Lu Ni Sb Lu Ni Sb Lu Ni Sb Lu Ni Sb Lu Ni Sb Lu Ni Sb Lu Ni Sb Lu Ni Sb Lu Ni Sb Lu Ni Sb Lu Ni Sb Lu Ni Sb Lu Ni Sb Lu Ni Sb Lu Ni Sb Lu Ni Sb Lu Ni Sb Lu Ni Sb Lu Ni Sb Lu Ni Sb Lu Ni Sb F F F Na Mg Mg Na F F F F F F Na Mg Mg Na F F F F F F Na Mg Mg Na F F F F F F Na Mg Mg Na F F F F F F Na Mg Mg Na F F F F F F Na Mg Mg Na F F F F F F Na Mg Mg Na F F F F F F Na Mg Mg Na F F F F F F Na Mg Mg Na F F F F F F Na Mg Mg Na F F F F F F Na Mg Mg Na F F F F F F Na Mg Mg Na F F F F F F Na Mg Mg Na F F F F F F Na Mg Mg Na F F F", "substrate_atoms": 99, "positions_from_the_learned_potential_A": [[-4.38, 6.21, 7.11], [-2.19, 10.8, 7.26], [-4.38, 9.32, 7.02], [-2.19, 9.29, 9.29], [-4.38, 7.73, 9.31], [-2.19, 6.21, 9.3], [-4.38, 6.19, 11.5], [-2.19, 10.85, 11.49], [-4.38, 9.29, 11.5], [-2.19, 9.3, 13.68], [-4.38, 7.75, 13.68], [-2.19, 6.2, 13.68], [-4.38, 12.4, 15.87], [-2.19, 10.85, 15.87], [-4.38, 9.3, 15.87], [-2.19, 9.3, 18.07], [-4.38, 7.75, 18.07], [-2.19, 6.2, 18.07], [-4.38, 6.2, 20.26], [-2.19, 10.85, 20.26], [-4.38, 9.3, 20.26], [-2.19, 9.3, 22.45], [-4.38, 7.75, 22.45], [-2.19, 6.2, 22.45], [-4.38, 6.19, 24.62], [-2.2, 10.85, 24.61], [-4.4, 9.3, 24.62], [-2.18, 9.26, 26.77], [-4.4, 7.74, 26.77], [-2.22, 6.2, 26.84], [-4.52, 6.25, 29.05], [-2.16, 10.72, 28.73], [-4.36, 9.35, 29.0], [0.0, 0.01, 7.11], [2.19, 4.6, 7.26], [-0.0, 3.12, 7.02], [-6.57, 9.29, 9.29], [-0.0, 1.53, 9.31], [-6.57, 6.21, 9.3], [-4.38, 12.39, 11.5], [2.19, 4.65, 11.49], [-0.0, 3.09, 11.5], [-6.57, 9.3, 13.68], [0.0, 1.55, 13.68], [-6.57, 6.2, 13.68], [-0.0, 6.2, 15.87], [2.19, 4.65, 15.87], [0.0, 3.1, 15.87], [-6.57, 9.3, 18.07], [0.0, 1.55, 18.07], [-6.57, 6.2, 18.07], [0.0, 0.0, 20.26], [2.19, 4.65, 20.26], [0.0, 3.1, 20.26], [-6.57, 9.3, 22.45], [-0.0, 1.55, 22.45], [-6.57, 6.2, 22.45], [4.36, 6.2, 24.66], [2.19, 4.65, 24.65], [0.01, 3.1, 24.65], [2.18, 3.12, 26.88], [0.01, 1.53, 26.87], [-6.57, 6.21, 26.78], [-8.6, 6.26, 29.12], [2.14, 4.63, 28.87], [-0.01, 3.17, 29.23], [0.0, 6.21, 7.11], [-2.19, 4.6, 7.26], [-4.38, 3.12, 7.02], [-2.19, 3.09, 9.29], [-0.0, 7.73, 9.31], [2.19, 6.21, 9.3], [-0.0, 6.19, 11.5], [-2.19, 4.65, 11.49], [-0.0, 9.29, 11.5], [-2.19, 3.1, 13.68], [-0.0, 7.75, 13.68], [2.19, 6.2, 13.68], [-4.38, 6.2, 15.87], [-2.19, 4.65, 15.87], [-0.0, 9.3, 15.87], [-2.19, 3.1, 18.07], [-0.0, 7.75, 18.07], [2.19, 6.2, 18.07], [0.0, 6.2, 20.26], [-2.19, 4.65, 20.26], [-0.0, 9.3, 20.26], [-2.19, 3.1, 22.45], [0.0, 7.75, 22.45], [2.19, 6.2, 22.45], [0.01, 6.19, 24.65], [-2.19, 4.64, 24.63], [0.01, 9.29, 24.62], [-2.18, 3.08, 26.84], [0.0, 7.72, 26.8], [2.19, 6.23, 26.92], [-0.15, 6.24, 29.09], [-2.21, 4.58, 28.84], [-4.34, 3.09, 29.04], [1.05, 6.96, 48.98], [-1.05, 4.0, 48.98], [-3.79, 3.51, 48.62], [0.83, 4.89, 48.18], [-2.45, 4.81, 48.01], [-0.19, 8.01, 48.01], [-1.37, 1.8, 48.46], [-6.0, 9.72, 48.01], [2.92, 6.08, 47.06], [0.41, 2.52, 47.05], [0.68, 7.7, 46.34], [-1.87, 4.09, 46.34], [0.64, 5.03, 45.92], [-8.2, 6.63, 45.4], [-0.3, 3.37, 45.41], [1.88, 6.47, 45.41], [-1.2, 6.32, 45.35], [-1.26, 1.72, 44.93], [2.97, 5.24, 44.33], [1.22, 2.75, 44.33], [0.8, 6.77, 43.78], [-0.95, 4.29, 43.78], [-3.45, 3.27, 43.23], [1.04, 4.74, 42.8], [-2.48, 4.91, 42.73], [-0.29, 8.01, 42.73], [-1.62, 1.97, 42.66], [-5.9, 9.65, 42.22], [3.01, 6.14, 41.67], [0.38, 2.42, 41.67], [0.81, 7.69, 41.14], [-1.81, 3.97, 41.14], [0.68, 5.0, 40.59], [-8.19, 6.62, 40.15], [-0.29, 3.36, 40.08], [1.9, 6.46, 40.08], [-1.15, 6.29, 40.01], [-1.26, 1.72, 39.57], [2.99, 5.22, 39.02], [1.24, 2.74, 39.02], [0.8, 6.77, 38.49], [-0.95, 4.29, 38.49], [-3.45, 3.27, 37.94], [1.04, 4.74, 37.5], [-2.48, 4.91, 37.43], [-0.29, 8.01, 37.43], [-1.62, 1.97, 37.36], [-5.9, 9.65, 36.92], [2.99, 6.13, 36.32], [0.4, 2.43, 36.29], [0.8, 7.68, 35.81], [-1.81, 4.01, 35.76], [0.64, 5.0, 35.08], [-8.19, 6.6, 34.86], [-0.33, 3.34, 34.71], [1.87, 6.49, 34.75], [-1.26, 6.25, 34.8], [-1.29, 1.72, 34.21], [2.92, 5.24, 33.69], [1.09, 2.63, 33.52], [0.95, 6.92, 32.95], [-0.99, 4.21, 32.99], [-3.47, 3.41, 32.41], [1.03, 4.75, 32.26], [-2.43, 5.01, 31.96], [-0.38, 8.15, 32.13], [-1.61, 1.93, 32.0], [-5.95, 9.6, 31.78], [3.31, 6.11, 30.94], [-6.55, 6.75, 30.38], [-3.33, 10.06, 48.98], [-5.43, 7.09, 48.98], [-8.17, 6.61, 48.62], [-3.55, 7.99, 48.18], [-6.83, 7.91, 48.01], [-4.57, 11.11, 48.01], [-5.76, 4.9, 48.46], [-1.62, 6.62, 48.01], [-1.46, 9.17, 47.06], [-3.97, 5.62, 47.05], [-3.7, 10.8, 46.34], [-6.25, 7.19, 46.34], [-3.75, 8.13, 45.92], [-3.82, 3.53, 45.4], [-4.69, 6.47, 45.41], [-2.5, 9.57, 45.41], [-5.58, 9.42, 45.35], [-5.64, 4.82, 44.93], [-1.41, 8.34, 44.33], [-3.16, 5.85, 44.33], [-3.58, 9.87, 43.78], [-5.33, 7.39, 43.78], [-7.83, 6.37, 43.23], [-3.34, 7.84, 42.8], [-6.86, 8.01, 42.73], [-4.67, 11.1, 42.73], [-6.0, 5.07, 42.66], [-1.52, 6.55, 42.22], [-1.38, 9.24, 41.67], [-4.01, 5.52, 41.67], [-3.57, 10.79, 41.14], [-6.2, 7.07, 41.14], [-3.7, 8.1, 40.59], [-3.81, 3.52, 40.15], [-4.67, 6.46, 40.08], [-2.48, 9.55, 40.08], [-5.54, 9.39, 40.01], [-5.64, 4.82, 39.57], [-1.39, 8.32, 39.02], [-3.14, 5.84, 39.02], [-3.58, 9.87, 38.49], [-5.33, 7.39, 38.49], [-7.83, 6.37, 37.94], [-3.34, 7.84, 37.5], [-6.86, 8.01, 37.43], [-4.67, 11.1, 37.43], [-6.0, 5.07, 37.36], [-1.52, 6.55, 36.92], [-1.37, 9.25, 36.38], [-3.98, 5.49, 36.3], [-3.55, 10.79, 35.83], [-6.19, 7.1, 35.78], [-3.7, 8.06, 35.26], [-3.81, 3.49, 34.85], [-4.65, 6.44, 34.74], [-2.46, 9.52, 34.8], [-5.62, 9.35, 34.73], [-5.6, 4.78, 34.25], [-1.25, 8.25, 33.87], [-3.08, 5.9, 33.58], [-3.69, 9.85, 33.3], [-5.37, 7.28, 33.1], [-7.8, 6.25, 32.56], [-3.57, 8.07, 32.01], [-6.83, 7.89, 32.02], [-4.72, 11.03, 32.23], [-5.79, 5.04, 32.07], [-1.01, 6.38, 31.25], [-1.82, 9.2, 31.55], [-3.86, 6.02, 31.1]], "relaxed_positions_A": [[-4.38, 6.21, 7.11], [-2.19, 10.8, 7.26], [-4.38, 9.32, 7.02], [-2.19, 9.29, 9.29], [-4.38, 7.73, 9.31], [-2.19, 6.21, 9.3], [-4.38, 6.19, 11.5], [-2.19, 10.85, 11.49], [-4.38, 9.29, 11.5], [-2.19, 9.3, 13.68], [-4.38, 7.75, 13.68], [-2.19, 6.2, 13.68], [-4.38, 12.4, 15.87], [-2.19, 10.85, 15.87], [-4.38, 9.3, 15.87], [-2.19, 9.3, 18.07], [-4.38, 7.75, 18.07], [-2.19, 6.2, 18.07], [-4.38, 6.2, 20.26], [-2.19, 10.85, 20.26], [-4.38, 9.3, 20.26], [-2.19, 9.3, 22.45], [-4.38, 7.75, 22.45], [-2.19, 6.2, 22.45], [-4.39, 6.19, 24.62], [-2.2, 10.86, 24.61], [-4.4, 9.3, 24.63], [-2.19, 9.28, 26.78], [-4.4, 7.72, 26.78], [-2.23, 6.2, 26.84], [-4.52, 6.21, 29.04], [-2.21, 10.75, 28.72], [-4.37, 9.31, 29.02], [0.0, 0.01, 7.11], [2.19, 4.6, 7.26], [-0.0, 3.12, 7.02], [-6.57, 9.29, 9.29], [-0.0, 1.53, 9.31], [-6.57, 6.21, 9.3], [-4.38, 12.39, 11.5], [2.19, 4.65, 11.49], [-0.0, 3.09, 11.5], [-6.57, 9.3, 13.68], [0.0, 1.55, 13.68], [-6.57, 6.2, 13.68], [0.0, 6.2, 15.87], [2.19, 4.65, 15.87], [0.0, 3.1, 15.87], [-6.57, 9.3, 18.07], [0.0, 1.55, 18.07], [-6.57, 6.2, 18.07], [0.0, 0.0, 20.26], [2.19, 4.65, 20.26], [0.0, 3.1, 20.26], [-6.57, 9.3, 22.45], [0.0, 1.55, 22.45], [-6.57, 6.2, 22.45], [4.37, 6.2, 24.64], [2.18, 4.65, 24.64], [-0.0, 3.1, 24.64], [2.17, 3.1, 26.85], [-0.01, 1.51, 26.82], [-6.59, 6.21, 26.79], [-8.77, 6.16, 28.99], [2.14, 4.6, 28.83], [0.01, 3.1, 29.25], [0.0, 6.21, 7.11], [-2.19, 4.6, 7.26], [-4.38, 3.12, 7.02], [-2.19, 3.09, 9.29], [-0.0, 7.73, 9.31], [2.19, 6.21, 9.3], [-0.0, 6.19, 11.5], [-2.19, 4.65, 11.49], [-0.0, 9.29, 11.5], [-2.19, 3.1, 13.68], [0.0, 7.75, 13.68], [2.19, 6.2, 13.68], [-4.38, 6.2, 15.87], [-2.19, 4.65, 15.87], [0.0, 9.3, 15.87], [-2.19, 3.1, 18.07], [0.0, 7.75, 18.07], [2.19, 6.2, 18.07], [0.0, 6.2, 20.26], [-2.19, 4.65, 20.26], [0.0, 9.3, 20.26], [-2.19, 3.1, 22.45], [0.0, 7.75, 22.45], [2.19, 6.2, 22.45], [-0.01, 6.19, 24.64], [-2.19, 4.65, 24.63], [0.0, 9.29, 24.63], [-2.19, 3.09, 26.83], [-0.01, 7.71, 26.8], [2.16, 6.22, 26.86], [-0.12, 6.19, 29.02], [-2.2, 4.53, 28.8], [-4.37, 3.06, 29.04], [1.12, 6.92, 48.89], [-0.98, 3.95, 48.89], [-3.72, 3.47, 48.54], [0.91, 4.85, 48.09], [-2.38, 4.77, 47.92], [-0.12, 7.97, 47.92], [-1.3, 1.76, 48.37], [-5.93, 9.68, 47.92], [2.99, 6.03, 46.97], [0.49, 2.48, 46.96], [0.75, 7.66, 46.25], [-1.79, 4.05, 46.25], [0.71, 4.98, 45.83], [-8.13, 6.59, 45.31], [-0.23, 3.33, 45.32], [1.96, 6.42, 45.32], [-1.13, 6.28, 45.26], [-1.19, 1.68, 44.84], [3.05, 5.19, 44.24], [1.29, 2.71, 44.24], [0.87, 6.73, 43.7], [-0.88, 4.25, 43.7], [-3.37, 3.22, 43.14], [1.11, 4.7, 42.71], [-2.41, 4.86, 42.64], [-0.22, 7.96, 42.64], [-1.54, 1.93, 42.57], [-5.83, 9.6, 42.13], [3.08, 6.1, 41.58], [0.45, 2.37, 41.58], [0.89, 7.65, 41.05], [-1.74, 3.92, 41.05], [0.75, 4.95, 40.5], [-8.12, 6.58, 40.06], [-0.22, 3.31, 39.99], [1.97, 6.41, 39.99], [-1.08, 6.25, 39.92], [-1.19, 1.67, 39.48], [3.06, 5.18, 38.93], [1.31, 2.7, 38.93], [0.87, 6.73, 38.4], [-0.88, 4.25, 38.4], [-3.37, 3.22, 37.85], [1.11, 4.7, 37.41], [-2.41, 4.86, 37.34], [-0.22, 7.96, 37.34], [-1.54, 1.93, 37.27], [-5.83, 9.6, 36.83], [3.06, 6.1, 36.26], [0.45, 2.4, 36.25], [0.89, 7.64, 35.76], [-1.74, 3.97, 35.7], [0.74, 4.96, 35.08], [-8.11, 6.55, 34.71], [-0.23, 3.3, 34.63], [1.95, 6.45, 34.66], [-1.15, 6.2, 34.69], [-1.25, 1.71, 34.16], [3.04, 5.24, 33.64], [1.17, 2.51, 33.52], [1.0, 6.86, 32.9], [-0.86, 4.24, 32.98], [-3.33, 3.33, 32.37], [1.1, 4.77, 32.04], [-2.32, 4.95, 31.91], [-0.3, 8.11, 32.01], [-1.56, 1.84, 31.9], [-5.93, 9.57, 31.79], [3.32, 6.05, 30.89], [-6.23, 6.68, 30.41], [-3.26, 10.02, 48.89], [-5.36, 7.05, 48.89], [-8.1, 6.57, 48.54], [-3.48, 7.95, 48.09], [-6.76, 7.87, 47.92], [-4.5, 11.07, 47.92], [-5.68, 4.86, 48.37], [-1.55, 6.58, 47.92], [-1.39, 9.13, 46.97], [-3.9, 5.58, 46.96], [-3.63, 10.76, 46.25], [-6.18, 7.15, 46.25], [-3.67, 8.08, 45.83], [-3.75, 3.49, 45.31], [-4.62, 6.43, 45.32], [-2.43, 9.52, 45.32], [-5.51, 9.38, 45.26], [-5.57, 4.78, 44.84], [-1.34, 8.29, 44.24], [-3.09, 5.81, 44.24], [-3.51, 9.83, 43.7], [-5.26, 7.35, 43.7], [-7.76, 6.32, 43.14], [-3.27, 7.8, 42.71], [-6.79, 7.96, 42.64], [-4.6, 11.06, 42.64], [-5.93, 5.03, 42.57], [-1.44, 6.5, 42.13], [-1.3, 9.2, 41.58], [-3.94, 5.47, 41.58], [-3.5, 10.75, 41.05], [-6.13, 7.02, 41.05], [-3.63, 8.05, 40.5], [-3.74, 3.48, 40.06], [-4.6, 6.41, 39.99], [-2.41, 9.51, 39.99], [-5.46, 9.35, 39.92], [-5.57, 4.77, 39.48], [-1.32, 8.28, 38.93], [-3.07, 5.8, 38.93], [-3.51, 9.83, 38.4], [-5.26, 7.35, 38.4], [-7.76, 6.32, 37.85], [-3.27, 7.8, 37.41], [-6.79, 7.96, 37.34], [-4.6, 11.06, 37.34], [-5.93, 5.03, 37.27], [-1.44, 6.5, 36.83], [-1.32, 9.2, 36.33], [-3.92, 5.46, 36.26], [-3.46, 10.76, 35.77], [-6.12, 7.04, 35.72], [-3.62, 8.01, 35.2], [-3.71, 3.42, 34.69], [-4.57, 6.39, 34.66], [-2.39, 9.47, 34.7], [-5.56, 9.29, 34.58], [-5.53, 4.73, 34.18], [-1.13, 8.2, 33.82], [-3.01, 5.83, 33.54], [-3.67, 9.78, 33.26], [-5.3, 7.25, 33.05], [-7.74, 6.19, 32.46], [-3.54, 8.02, 31.89], [-6.78, 7.85, 31.92], [-4.64, 10.96, 32.12], [-5.69, 5.04, 31.97], [-0.94, 6.31, 31.16], [-1.77, 9.18, 31.59], [-3.71, 5.95, 31.01]], "largest_force_eV_per_A": 0.053}, "notes_on_the_results": {"warnings": ["The joined cell has rearranged, moving an atom of F in NaMgF₃ by 2.9 Å, and another search could end elsewhere."]}, "run_times": ["structure search with the learned potential PET-MAD and D3 (239 atoms): 604 s on 16 vCPUs (AMD EPYC).", "r²SCAN+rVV10 potentials and edges of a bulk crystal in our DFT code (3 atoms): 5 s on 16 vCPUs (AMD EPYC).", "HSE06 band edges of a bulk crystal in our DFT code (3 atoms): 75 s on 16 vCPUs (AMD EPYC).", "r²SCAN+rVV10 potentials and edges of a bulk crystal in our DFT code (20 atoms): 5 s on 16 vCPUs (AMD EPYC).", "HSE06 band edges of a bulk crystal in our DFT code (20 atoms): 13 s on 16 vCPUs (AMD EPYC).", "r²SCAN+rVV10 relaxation of a slab in our DFT code, 4 runs (99 to 239 atoms): 1,204 to 8,107 s each on 16 vCPUs (AMD EPYC, Intel Xeon).", "r²SCAN+rVV10 single point of a slab in our DFT code (239 atoms): 773 s on 60 vCPUs (AMD EPYC).", "r²SCAN+rVV10 single point of a slab in our DFT code (99 atoms): 1,094 s on 16 vCPUs (Intel Xeon).", "r²SCAN+rVV10 relaxation of a slab in our DFT code (140 atoms): 68 s on 16 vCPUs (AMD EPYC).", "r²SCAN+rVV10 single point of a slab in our DFT code (140 atoms): 143 s on 16 vCPUs (Intel Xeon)."]}